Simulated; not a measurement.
{"formula": "BaBi2Ta2O9", "space_group": "Cmc2_1", "property": "effective masses", "method": {"name": "r²SCAN without spin–orbit coupling or phonons, as the bare bands' conductivity masses, averaged over each edge's carriers at 300 K", "program": "The DFT code and BoltzTraP2 26.3.1", "known_error": "We have no test on bands as narrow as its holes', whose masses depend strongly on the functional, and whose real carriers often hop as small polarons, while in our tests the electrons' masses of 12 semiconductors were 8% off HSE06's."}, "notes": ["A carrier's mass is the harmonic mean over directions.", "The distance to the next band is the least at one k-point, among the states within 0.1 eV of the edge.", "Values are capped at 50 mₑ. A heavier mass is only rough, and the interpolation's noise can make it far too light.", "The calculated cell is nearly 2 copies of a smaller one. That folds the bands, so the next band can be the same one, brought from another wavevector.", "The remaining notes are on the crystal's structure and ground state.", "The crystal's structure is within 0.1 Å of space group Fmm2."], "values": {"electron_mass_mₑ": 0.52, "electron_masses_by_direction_mₑ": {"along c": 0.34, "along b": 0.36, "along a": "over 50"}, "electron_density_of_states_mass_mₑ": 1.1, "effective_density_of_conduction_states_at_300_K_per_cm3": 3e+19, "distance_to_the_next_conduction_band_eV": 0.07, "hole_mass_mₑ": 3.7, "hole_masses_by_direction_mₑ": {"along b": 2.6, "along c": 2.7, "along a": 15}, "hole_density_of_states_mass_mₑ": 5.6, "effective_density_of_valence_states_at_300_K_per_cm3": 3.4e+20, "distance_to_the_next_valence_band_eV": 0.0}, "structure": {"cell": {"a": 25.301, "b": 5.602, "c": 5.637}, "sites": [["Ba", "4a", 0, 0.2499, 0], ["Bi", "8b", 0.201, 0.2517, 0.1176], ["Ta", "8b", 0.0855, 0.2501, 0.506], ["O", "4a", 0, 0.2491, 0.4933], ["O", "8b", 0.0786, 0.4994, 0.2441], ["O", "8b", 0.0791, 0.0008, 0.244], ["O", "8b", 0.1594, 0.2528, 0.4816], ["O", "8b", 0.25, 0.4988, 0.8089]], "relaxed_in": "r²SCAN", "starting_structure": "a guess, made by putting other elements into another crystal's structure, and relaxing or resizing it with learned potentials"}, "ground_state": {"method": "r²SCAN", "program": "dft", "energy_above_hull_meV_per_atom": 0, "magnetic_order": "none"}, "notes_on_the_results": {"notes": ["Electrons: 0.34 mₑ along c, 0.36 along b and over 41000 along a, with a harmonic mean of 0.52. Their density-of-states mass, with all bands and valleys, is 1.13 mₑ. At the edge's own wavevector, the next band lies 0.08 eV higher. Among the states within 0.1 eV of the edge, that vertical distance falls to about 0.07 eV.", "The remaining notes are on the crystal's structure and ground state.", "Without spin–orbit coupling, a wide gap in r²SCAN of an oxide of Bi is typically within about 10% of the measured edge of absorption."]}, "run_times": {"this_property": ["r²SCAN single point with band energies, 6 runs (28 atoms, 36 k-points): from 21 s (bands at 43 k-points) to 1.9 min (bands at 320 k-points) on 16 vCPUs (AMD EPYC), summing to 7.4 min.", "r²SCAN single point with band energies (28 atoms, 36 k-points, bands at 1 k-point): 21 s on 4 vCPUs (AMD EPYC).", "BoltzTraP2, band interpolation and Boltzmann transport (28 atoms, 10 bands, 651 irreducible k-points): 26 s on 4 vCPUs (AMD EPYC).", "Together these used 2.0 vCPU-hours."]}}